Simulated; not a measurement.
{"formula": "Sc6CrO12", "space_group": "R-3", "property": "orbital make-up of the electronic states", "method": {"name": "r²SCAN, with Löwdin's projections of the states", "program": "our DFT code", "known_error": "In our tests on 61 crystals, our DFT code and VASP agreed within 0.05 eV on a centre and 1 point on a share nine times in ten, but another choice of orbitals often changes a share by 10 to 60% of itself, and typically moves a centre by 0.1 eV, or by 0.3 for an early metal's d and 0.7 for a metal's p."}, "notes": ["Our DFT code projects the states on free atoms' orbitals, made orthogonal by Löwdin's method, and our own script averages over energy, so counts and shares are approximate.", "A shell's centre is the mean energy of the middle 80% of its filled states, over all its element's atoms, and its marks are the means around their 10% and 90% points. Its count includes its share of the bonds, so a formally empty shell has one too.", "What a shell has below the lowest energy that is counted, as in the 2s bands of N, O and F, is left out, so its count can be short.", "Energies are from the valence-band top, and states are counted down to −12 eV. A shell may have gaps between its marks, so its centre is a mean and needn't be a level. Weight in a distant band can pull a mark far out, and the centre too.", "The shares of the highest filled and the lowest empty state are means over any states that are degenerate with them. Those within 0.3 eV can differ, since a flatter band nearby can outweigh that state.", "The rest of the states lies in shells that aren't named, such as most elements' outer s, or in no orbital, as between the atoms. Most metals' empty p shells aren't projected on, so their neighbours' counts and shares take in part of that weight.", "The d shell of Sc is wide enough to take in part of the neighbours' states, so its weight in the filled states can be too high."], "values": {"filled_shells": {"Sc 3d": {"electrons_per_atom": 1.2, "centre_eV": -2.5, "lower_mark_eV": -4.1, "upper_mark_eV": -0.8}, "Cr 3d": {"electrons_per_atom": 3.8, "centre_eV": -4.12, "lower_mark_eV": -4.7, "upper_mark_eV": -1.9}, "O 2p": {"electrons_per_atom": 4.9, "centre_eV": -2.07, "lower_mark_eV": -4.1, "upper_mark_eV": -0.4}}, "shares_within_0.3_eV_of_the_valence_band_top_percent": {"O 2p": 94, "Sc 3d": 4, "Cr 3d": 1, "the rest": 2}, "shares_within_0.3_eV_of_the_conduction_band_bottom_percent": {"Cr 3d": 58, "O 2p": 34, "Sc 3d": 4, "the rest": 5}, "shares_of_the_highest_filled_state_percent": {"O 2p": 97, "Sc 3d": 2, "the rest": 1}, "shares_of_the_lowest_empty_state_percent": {"Cr 3d": 61, "O 2p": 28, "Sc 3d": 4, "the rest": 6}}, "structure": {"cell": {"a": 9.105, "c": 8.683}, "sites": [["Sc", "18f", 0.0392, 0.2549, 0.6417], ["Cr", "3a", 0, 0, 0], ["O", "18f", 0.0321, 0.1821, 0.8837], ["O", "18f", 0.0272, 0.2198, 0.3967]], "relaxed_in": "r²SCAN", "starting_structure": "a guess, made by putting other elements into a known structure and scaling its cell"}, "ground_state": {"method": "r²SCAN", "program": "our DFT code", "energy_above_hull_meV_per_atom": 89, "magnetic_order": "none"}, "notes_on_the_results": {"notes": ["The remaining notes are on the crystal's structure and ground state.", "At its size, the gap in r²SCAN is typically 20 to 40% too narrow, by our tests, and can be under half the real one."]}, "run_times": {"this_property": ["Our DFT code, r²SCAN single point with density of states (19 atoms, 5×5×5 k-mesh, 10×10×10 k-mesh for the density of states): 28 s on 16 vCPUs (AMD EPYC)."]}}